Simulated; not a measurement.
{"property": "segregation of a dopant, solute or vacancy to a planar fault", "host": "C", "host_structure": "diamond-cubic", "fault": "coherent twin boundary on (1 1 1)", "guest": "Sn on a site of C, neutral", "series": ["Guests on sites of C at the coherent twin boundary on (1 1 1) in diamond-cubic C"], "definition": "A segregation energy is that of the cell with the guest at a site, less that with it at the reference, 9.0 Å from the fault's middle. A negative one means that the fault binds the guest. The record is for this charge alone, which needn't be the stable one.", "method": "r²SCAN, with plane waves and PAW, in a fixed periodic cell of 432 sites, in which the faults lie 19 Å apart and the guest 8.7 Å from its images. The learned potential PET-MAD, which knows no charge, relaxed 24 starts, with the guest or its neighbours pushed off each site. r²SCAN relaxed every atom, from each ideal site, shaken and without symmetry. The plane waves faded out smoothly about a cutoff of 390 eV, with Gaussian smearing of 0.01 eV, and energies are taken to zero width. The k-mesh was 3×3×1, shifted off Γ. The DFT code's search for lower electronic states ran on each final structure, and included magnetic ones. HSE06 and PBEsol repeated the main sites as single points on r²SCAN's structures, at 390 and 390 eV. The structures were scaled by 0.998 for PBEsol, which brings the pure host to that functional's own volume. There is no spin–orbit coupling, and no vibration or temperature. Neighbours are listed out to 1.88 Å, or to 1.22 times the nearest one's distance if that is more.", "known_errors": "No segregation energy has been checked against a measurement. Wider or longer cells moved ten guests' energies by 0.003 eV (3%) on average, and at most by 0.019. A search with about three times the starts, and harder shakes, changed one of 32 cases drawn at random by over 0.01 eV: an interstitial H, by 0.08. None of those guests had a lone pair.", "segregation_energy_on_the_site_nearest_the_fault's_middle_eV": {"r2SCAN": -0.486, "HSE06": -0.466, "PBEsol": -0.47}, "agreement": "The methods agree on the sign. They span 0.02, or 4% of their mean size.", "sites": [{"height_ang": -0.78, "segregation_energy_eV": {"r2SCAN": -0.486, "HSE06": -0.466, "PBEsol": -0.47}, "r2SCAN": {"without_the_guest": {"stacking": "hexagonal", "neighbours_ang": "3 C at 1.543, 1 C at 1.565", "bader_charge_e": -0.01}, "neighbours_ang": "4 C at 1.885", "move_off_the_site_ang": 0.03, "bader_charge_e": 1.75, "gap_on_a_mesh_that_misses_the_band_edges_eV": 4.39}}, {"height_ang": -1.3, "segregation_energy_eV": {"r2SCAN": -0.397, "HSE06": -0.372, "PBEsol": -0.359}, "r2SCAN": {"without_the_guest": {"stacking": "cubic", "neighbours_ang": "4 C at 1.542", "bader_charge_e": 0.01}, "neighbours_ang": "1 C at 1.886, 3 C at 1.892", "move_off_the_site_ang": 0.0, "bader_charge_e": 1.8, "gap_on_a_mesh_that_misses_the_band_edges_eV": 4.36}}, {"height_ang": -2.84, "segregation_energy_eV": {"r2SCAN": 0.1}, "r2SCAN": {"without_the_guest": {"stacking": "cubic", "neighbours_ang": "4 C at 1.541", "bader_charge_e": 0.0}, "neighbours_ang": "4 C at 1.879", "move_off_the_site_ang": 0.0, "bader_charge_e": 1.77, "gap_on_a_mesh_that_misses_the_band_edges_eV": 4.4}}, {"height_ang": -3.35, "segregation_energy_eV": {"r2SCAN": 0.006}, "r2SCAN": {"without_the_guest": {"stacking": "cubic", "neighbours_ang": "4 C at 1.542", "bader_charge_e": 0.0}, "neighbours_ang": "4 C at 1.881", "move_off_the_site_ang": 0.01, "bader_charge_e": 1.77, "gap_on_a_mesh_that_misses_the_band_edges_eV": 4.37}}, {"height_ang": -7.46, "segregation_energy_eV": {"r2SCAN": 0.0}, "r2SCAN": {"without_the_guest": {"stacking": "cubic", "neighbours_ang": "4 C at 1.541", "bader_charge_e": 0.0}, "neighbours_ang": "4 C at 1.882", "move_off_the_site_ang": 0.01, "bader_charge_e": 1.77, "gap_on_a_mesh_that_misses_the_band_edges_eV": 4.38}}, {"height_ang": -9.01, "role": "the reference", "stands_at_eV": 0.0, "r2SCAN": {"without_the_guest": {"stacking": "cubic", "neighbours_ang": "4 C at 1.541", "bader_charge_e": 0.0}, "neighbours_ang": "4 C at 1.882", "move_off_the_site_ang": 0.01, "bader_charge_e": 1.77, "gap_on_a_mesh_that_misses_the_band_edges_eV": 4.38}}], "change_in_the_fault's_energy_for_each_percent_of_those_sites_mJ_per_m2": {"about": "It's an estimate for dilute guests spread at random, with no segregation. One part sums the energies on the 8 atomic planes of C nearest the fault, and is uncertain by about 1.2, from the reference alone. The other is from the fault's own stress, as each per cent changes the lattice by +1.011%, taken as alike along all axes.", "r2SCAN": -14.3, "its_parts": {"from_the_sites": -45.4, "from_the_lattice": 31.1}}, "relaxation_volume_at_the_reference_from_the_cell's_pressure_r2SCAN_ang3": 17.1, "clean_fault_r2SCAN": {"energy_mJ_per_m2": 122, "expansion_along_the_normal_ang": 0.028, "volume_for_each_site_ang3": 5.65}, "perfect_crystal_r2SCAN": {"space_group": "Fd-3m (227)", "unstrained_cell_to_which_the_indices_refer": {"a_ang": 3.56, "b_ang": 3.56, "c_ang": 3.56, "alpha": 90.0, "beta": 90.0, "gamma": 90.0}, "bulk_modulus_at_fixed_shape_and_sites_GPa": 452, "unstrained_gap_eV": 4.36}, "structures_r2SCAN": {"about": "The atoms are those nearest the guest, in Å from it, with z along the fault's normal.", "cell_ang": [[7.551, -4.36, 0.0], [0.0, 8.72, 0.0], [0.0, 0.0, 37.051]], "at_a_height_of_-0.78_ang": ["Sn 0.000 0.000 0.000", "C -1.526 0.881 -0.668", "C 0.000 -1.762 -0.668", "C 1.526 0.881 -0.668", "C 0.000 0.000 1.887", "C 1.322 2.231 -0.052", "C 2.593 0.030 -0.052", "C -1.271 -2.261 -0.052", "C 1.271 -2.261 -0.052", "C -2.593 0.030 -0.052", "C -1.322 2.231 -0.052", "C -1.282 0.740 2.151", "C 0.000 -1.481 2.151", "C 1.282 0.740 2.151", "C -1.316 0.760 -2.154", "C 0.000 -1.519 -2.154", "C 1.316 0.760 -2.154"], "at_the_reference": ["Sn 0.000 0.000 0.000", "C 1.529 0.883 -0.649", "C 0.000 -1.766 -0.649", "C -1.529 0.883 -0.649", "C 0.000 0.000 1.884", "C 1.318 2.232 -0.031", "C 2.592 0.025 -0.031", "C -1.274 -2.258 -0.031", "C 1.274 -2.258 -0.031", "C -2.592 0.025 -0.031", "C -1.318 2.232 -0.031", "C -1.280 -0.739 2.144", "C 1.280 -0.739 2.144", "C 0.000 1.478 2.144", "C 1.317 0.761 -2.135", "C 0.000 -1.521 -2.135", "C -1.317 0.761 -2.135"]}, "run_times": ["r²SCAN relaxation of the perfect crystal, in the DFT code (2 atoms): 6 s on 8 vCPUs (AMD EPYC).", "r²SCAN relaxation of a fault, with single points of it and of the perfect crystal, in the DFT code (36 atoms): 49 s on 16 vCPUs (AMD EPYC).", "a search of a guest's sites and forms on the learned potential PET-MAD (432 atoms): 334 s on 32 vCPUs (Intel Xeon).", "r²SCAN runs of the wide cell without a guest, in the DFT code, 2 runs (432 atoms): 43 to 302 s each on 16 vCPUs (AMD EPYC, AMD EPYC 9755).", "r²SCAN relaxation and single point of a guest at one site, in the DFT code, 6 runs (432 atoms): 784 to 1,100 s each on 16 vCPUs (AMD EPYC 9755).", "HSE06 single points on r²SCAN's structures, in the DFT code (432 atoms): 96 s on one H100.", "PBEsol search for the perfect crystal's volume, in the DFT code (2 atoms): 3 s on 8 vCPUs (AMD EPYC).", "PBEsol single points on r²SCAN's structures, in the DFT code, 3 runs (432 atoms): 212 to 231 s each on 16 vCPUs (AMD EPYC)."]}